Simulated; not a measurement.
{"material": "P4/mmm FeNi(101) on Cmce KO(110)", "family": "metals on semiconductors and insulators", "design": {"substrate": "KO", "film": "FeNi", "fit": 1}, "method": "One abrupt interface between two stoichiometric slabs in vacuum, at 0 K, with the film strained to the substrate. Indices are on the axes of each space group's standard setting. Each crystal was relaxed beforehand in r²SCAN+rVV10 in VASP. The learned potential PET-MAD ranked its faces and endings, and with D3 chose the arrangement, and but for magnetic metals and some other magnets set the film's thinning and inner displacements and each slab's far face, which DFT holds as they are. r²SCAN+rVV10 in our DFT code (PAW, 480 eV, dipole correction) relaxed up to 6 Å on each side of the interface, and the same atoms of each slab alone, for up to three pairs of endings. The values are those of the pair with the highest work of separation less the cost of its two cuts, which is the potential's less what the bare slabs gain in DFT. Band edges are those of the unstrained bulk crystals in HSE06, plus any spin–orbit shift from r²SCAN in VASP, lined up by the atoms' potentials in each slab's middle, and followed to the interface along any field there.", "check_against_measurements": {"summary": "The barriers were compared with published measurements on 249 pairs, whatever face was measured and with a pair's two barriers related by its measured gap, and were 0.45 eV off for electrons and 0.53 for holes (root mean square), with the largest misses on wide gaps. Their differences between two substrates under one metal beat predicting none, though for electrons only narrowly without the gaps of over 5 eV, but those between two metals on one substrate didn't: they were 0.44 eV off against 0.38, though 70% of those measured at 0.2 eV or more had the right sign. The works were compared with those of 62 pairs, mostly from liquid drops on ceramics or glass and then raised by 28% (the median by which the solid metals' calculated surface energies exceed their liquids' measured surface tensions), and were 0.76 J/m² too high on average, most of all on nitrides, SiC and diamond, and their differences were worse than predicting none (1.04 against 0.54 J/m²). The dipole is unchecked. Where two metals' barriers were calculated to differ by 0.65 eV or more, the measured difference was typically a third of that, so a ranking of metals is the calculation's, and may not hold in real contacts. The 25 electron barriers that were calculated at 0.6 eV or less, with 1.5 eV or more for holes, were 0.5 eV too low on average. About a fifth of the library was added after this comparison: most of its magnets, ordered alloys and semimetals, every crystal of over 24 atoms, and those with Pr, Nd or a noble gas. Eleven electron barriers with those metals, seven of them Cr's, were then 0.77 eV off, or 0.43 without Cr on BN, which was 2.2 eV too low. Three more were stopped unfinished.", "properties": {"electron barrier": {"bar": "missed, with an error in a change of substrate of 0.63 eV, against a bar of 0.40 and 1.31 for predicting no change", "least_change_taken_as_resolved": "0.65 eV"}, "hole barrier": {"bar": "missed, with an error in a change of substrate of 0.80 eV, against a bar of 0.40 and 1.71 for predicting no change", "least_change_taken_as_resolved": "0.8 eV"}}, "failed": {"a barrier's change between two metals on one substrate": "an error of 0.44 eV, against a bar of 0.40 and 0.38 for predicting no change", "work of separation": "an error in a change of 1.04 J/m², against a bar of 0.45 and 0.54 for predicting no change"}}, "known_limit": "Against measurements of liquid metals on crystals with a gap, this method's works of separation did worse than predicting no change. They are those of ideal, clean faces, and can be many times the measured ones, above all on diamond, SiC and nitrides.", "warnings": ["r²SCAN often makes a magnetic metal's moments too large, as it may FeNi's.", "Nothing tests how far the two crystals would react in time, or whether this interface could be grown. Other faces, endings or oxygen contents can give very different values."], "caution": "Some of these results are doubtful; see the notes after them.", "substrate": {"formula": "KO", "space_group": "Cmce", "lattice_lengths_A": [6.664, 6.911, 6.423], "face": "(110)", "cells_in_the_ending": 1, "outer_planes_before_relaxing": "KO, KO at 0.9 Å, KO at 2.4 Å", "on_the_relaxed_bare_face": "each element's outermost atom lies at a depth of 0.0 Å for K and 0.2 Å for O", "hse06_gap_eV": 4.24, "r2scan_rvv10_gap_without_spin_orbit_coupling_eV": 2.93, "spin_orbit_coupling_included": false, "bare_ionisation_energy_eV": 3.61, "bare_electron_affinity_eV": -0.63}, "film": {"formula": "FeNi", "space_group": "P4/mmm", "lattice_lengths_A": [2.498, 2.498, 3.536], "face": "(101)", "cells_in_the_ending": 1, "outer_planes_before_relaxing": "FeNi, FeNi at 2.0 Å", "on_the_relaxed_bare_face": "each element's outermost atom lies at a depth of 0.0 Å for Fe and 0.1 Å for Ni", "note": "The lattice lengths are the unstrained crystal's, and the bare levels the strained film's.", "bare_work_function_eV": 5.1}, "fit": "6 cells of FeNi(101) on 2 of KO(110), with [010] along [1-10], in 61.7 Å² and 136 atoms; the film is strained by −1.1% and −3.9% in the plane and +2.8% along its normal", "values": {"electron_barrier_eV": 2.34, "hole_barrier_eV": 1.9, "work_of_separation_J_per_m2": 2.13, "shortest_distance_across_A": 1.88, "interface_dipole_eV": 3.39}, "standard_errors": {}, "definitions": {"electron_barrier_eV": "The substrate's conduction edge less the Fermi level.", "hole_barrier_eV": "The Fermi level less the substrate's valence edge.", "work_of_separation_J_per_m2": "The energy to part the interface into two relaxed slabs, with the film still strained.", "shortest_distance_across_A": "The shortest distance between an atom of the substrate and one of the film.", "interface_dipole_eV": "How far joining raises the film's levels against the substrate's, from where a common vacuum level puts them."}, "search": ["the learned potential PET-MAD, with D3's dispersion, relaxed 32 placings, and has a work of separation of 2.97 J/m² for this one", "KO ends, before relaxing and in one cell of its face, in KO, KO at 0.9 Å, KO at 2.4 Å", "FeNi ends, before relaxing and in one cell of its face, in FeNi, FeNi at 2.0 Å", "FeNi's (101) is (111) on the fcc-like axes that are often used for it", "the potential has no spin, and was given Cr in place of Fe", "in the search, magnetic FeNi kept its bulk's structure throughout"], "other_endings": [], "bonding": "shortest distance across 1.88 Å (Fe–O, the film's atom first); contacts within 1.17 times their covalent radii and 0.7 Å of both atoms' shortest: Fe–O 9.7 per nm² at 1.88–1.94 Å, Ni–O 4.9 per nm² at 2.03–2.07 Å, Ni–K 6.5 per nm² at 3.06–3.76 Å", "magnetism": ["bulk FeNi is ferromagnetic, with 2.9 µB on Fe and 0.7 µB on Ni and 3.5 µB for each formula unit, which came lowest from 10 collinear starts in VASP's r²SCAN before it was relaxed, by 135 meV for each magnetic atom; longer and non-collinear orders weren't tried, and the real crystal's may differ", "in our DFT code's spheres, which differ from VASP's, its magnetic atoms nearest the interface have 2.7 to 2.8 µB on Fe and 0.8 µB on Ni, against 3.0 µB on Fe and 0.8 µB on Ni at the bare face; inside the slab they have 2.8 µB on Fe and 0.7 µB on Ni", "with spins started as in the bulk, the joined cell has 126.8 µB, and its parts 126.6"], "moments_of_the_structures_atoms_bohr_magnetons": [-0.0, 0.0, -0.0, 0.0, 0.0, 0.0, -0.0, -0.0, -0.0, 0.0, 0.0, -0.0, -0.0, -0.0, -0.0, -0.0, -0.0, -0.0, -0.0, -0.0, -0.0, 0.0, 0.0, -0.0, 0.0, -0.0, -0.0, -0.0, 0.0, 0.05, 0.14, -0.0, 0.0, 0.0, -0.0, -0.0, 0.0, 0.0, -0.0, -0.0, -0.0, 0.0, 0.0, -0.0, -0.0, -0.0, -0.0, -0.0, -0.0, -0.0, -0.0, -0.0, -0.0, -0.0, -0.0, -0.0, 0.0, -0.0, -0.0, 0.0, -0.0, 0.13, 0.15, -0.01, 3.04, 0.79, 2.9, 0.79, 2.84, 0.73, 2.84, 0.74, 2.89, 0.81, 2.82, 0.79, 3.04, 0.79, 2.91, 0.79, 2.85, 0.73, 2.83, 0.75, 2.88, 0.81, 2.83, 0.77, 3.04, 0.79, 2.91, 0.79, 2.84, 0.73, 2.84, 0.75, 2.86, 0.8, 2.73, 0.77, 3.04, 0.79, 2.9, 0.79, 2.84, 0.73, 2.84, 0.75, 2.89, 0.75, 2.8, 0.83, 3.04, 0.79, 2.91, 0.78, 2.85, 0.74, 2.84, 0.75, 2.9, 0.75, 2.85, 0.81, 3.04, 0.79, 2.91, 0.78, 2.84, 0.74, 2.84, 0.75, 2.89, 0.74, 2.78, 0.8], "structure": {"cell_A": [[4.8, 0.0, 0.0], [0.0, 12.847, 0.0], [0.0, 0.0, 44.8]], "symbols": "K O O K K O O K K O O K K O O K K O O K K O O K K O O K K O O K K O O K K O O K K O O K K O O K K O O K K O O K K O O K K O O K Fe Ni Fe Ni Fe Ni Fe Ni Fe Ni Fe Ni Fe Ni Fe Ni Fe Ni Fe Ni Fe Ni Fe Ni Fe Ni Fe Ni Fe Ni Fe Ni Fe Ni Fe Ni Fe Ni Fe Ni Fe Ni Fe Ni Fe Ni Fe Ni Fe Ni Fe Ni Fe Ni Fe Ni Fe Ni Fe Ni Fe Ni Fe Ni Fe Ni Fe Ni Fe Ni Fe Ni", "substrate_atoms": 64, "positions_from_the_learned_potential_A": [[3.7, 5.01, 7.03], [1.31, 5.95, 7.18], [2.22, 0.43, 7.97], [4.71, 1.61, 7.87], [1.43, 4.82, 9.49], [3.85, 3.65, 9.38], [4.71, 2.76, 10.25], [2.34, 1.62, 10.31], [3.91, 4.82, 11.83], [1.52, 5.98, 11.84], [2.4, 0.44, 12.69], [0.01, 1.61, 12.7], [1.6, 4.82, 14.23], [4.01, 3.66, 14.24], [0.09, 2.77, 15.09], [2.5, 1.61, 15.1], [4.09, 4.82, 16.63], [1.7, 5.98, 16.64], [2.58, 0.44, 17.49], [0.19, 1.61, 17.5], [1.77, 4.82, 19.02], [4.18, 3.66, 19.03], [0.32, 2.75, 19.79], [2.68, 1.66, 19.96], [4.34, 4.86, 21.4], [1.96, 6.19, 21.44], [2.77, 0.22, 22.33], [0.38, 1.46, 22.13], [1.87, 4.86, 23.85], [4.58, 3.41, 23.34], [0.64, 1.02, 26.02], [2.99, 2.04, 24.39], [3.7, 11.43, 7.03], [1.31, 12.37, 7.18], [2.22, 6.86, 7.97], [4.71, 8.03, 7.87], [1.43, 11.25, 9.49], [3.85, 10.07, 9.38], [4.71, 9.18, 10.25], [2.34, 8.04, 10.31], [3.91, 11.24, 11.83], [1.52, 12.4, 11.84], [2.4, 6.87, 12.69], [0.01, 8.03, 12.7], [1.6, 11.24, 14.23], [4.01, 10.08, 14.24], [0.09, 9.19, 15.09], [2.5, 8.03, 15.1], [4.09, 11.24, 16.63], [1.7, 12.4, 16.64], [2.58, 6.87, 17.49], [0.19, 8.03, 17.5], [1.77, 11.24, 19.02], [4.18, 10.08, 19.03], [0.22, 9.16, 19.92], [2.63, 8.09, 19.78], [4.24, 11.09, 21.54], [1.85, 12.04, 21.74], [2.71, 7.13, 22.34], [0.35, 7.91, 22.24], [1.76, 11.82, 24.39], [0.68, 9.56, 25.94], [0.66, 5.3, 26.05], [2.82, 8.33, 24.55], [1.85, 4.45, 37.77], [0.65, 2.31, 37.77], [1.85, 3.02, 35.68], [0.65, 5.16, 35.68], [1.85, 1.6, 33.58], [0.65, 3.74, 33.58], [1.85, 4.45, 31.48], [0.65, 2.31, 31.48], [1.85, 3.03, 29.39], [0.65, 5.17, 29.39], [1.85, 1.6, 27.29], [0.65, 3.74, 27.29], [1.85, 0.17, 37.77], [0.65, 10.87, 37.77], [1.85, 11.59, 35.68], [0.65, 0.88, 35.68], [1.85, 10.16, 33.58], [0.65, 12.3, 33.58], [1.85, 0.17, 31.48], [0.65, 10.88, 31.48], [1.85, 11.59, 29.39], [0.65, 0.89, 29.39], [1.85, 10.17, 27.29], [0.65, 12.31, 27.29], [1.85, 8.73, 37.77], [0.65, 6.59, 37.77], [1.85, 7.3, 35.68], [0.65, 9.45, 35.68], [1.85, 5.88, 33.58], [0.65, 8.02, 33.58], [1.85, 8.74, 31.48], [0.65, 6.59, 31.48], [1.85, 7.31, 29.39], [0.65, 9.45, 29.39], [1.85, 5.88, 27.29], [0.65, 8.02, 27.29], [4.25, 4.45, 37.77], [3.05, 2.31, 37.77], [4.25, 3.02, 35.68], [3.05, 5.16, 35.68], [4.25, 1.6, 33.58], [3.05, 3.74, 33.58], [4.25, 4.45, 31.48], [3.05, 2.31, 31.48], [4.25, 3.03, 29.39], [3.05, 5.17, 29.39], [4.25, 1.6, 27.29], [3.05, 3.74, 27.29], [4.25, 0.17, 37.77], [3.05, 10.87, 37.77], [4.25, 11.59, 35.68], [3.05, 0.88, 35.68], [4.25, 10.16, 33.58], [3.05, 12.3, 33.58], [4.25, 0.17, 31.48], [3.05, 10.88, 31.48], [4.25, 11.59, 29.39], [3.05, 0.89, 29.39], [4.25, 10.17, 27.29], [3.05, 12.31, 27.29], [4.25, 8.73, 37.77], [3.05, 6.59, 37.77], [4.25, 7.3, 35.68], [3.05, 9.45, 35.68], [4.25, 5.88, 33.58], [3.05, 8.02, 33.58], [4.25, 8.74, 31.48], [3.05, 6.59, 31.48], [4.25, 7.31, 29.39], [3.05, 9.45, 29.39], [4.25, 5.88, 27.29], [3.05, 8.02, 27.29]], "relaxed_positions_A": [[3.7, 5.01, 7.03], [1.31, 5.95, 7.18], [2.22, 0.43, 7.97], [4.71, 1.61, 7.87], [1.43, 4.82, 9.49], [3.85, 3.65, 9.38], [4.71, 2.76, 10.25], [2.34, 1.62, 10.31], [3.91, 4.82, 11.83], [1.52, 5.98, 11.84], [2.4, 0.44, 12.69], [0.01, 1.61, 12.7], [1.6, 4.82, 14.23], [4.01, 3.66, 14.24], [0.09, 2.77, 15.09], [2.5, 1.61, 15.1], [4.09, 4.82, 16.63], [1.7, 5.98, 16.64], [2.58, 0.44, 17.49], [0.19, 1.61, 17.5], [1.77, 4.82, 19.02], [4.18, 3.66, 19.03], [0.33, 2.77, 19.8], [2.75, 1.7, 20.08], [4.13, 4.96, 21.33], [1.74, 6.2, 21.43], [2.76, 0.19, 22.46], [0.5, 1.6, 22.16], [1.63, 4.52, 23.74], [4.04, 3.47, 23.21], [1.17, 0.9, 26.15], [3.39, 1.67, 24.61], [3.7, 11.43, 7.03], [1.31, 12.37, 7.18], [2.22, 6.86, 7.97], [4.71, 8.03, 7.87], [1.43, 11.25, 9.49], [3.85, 10.07, 9.38], [4.71, 9.18, 10.25], [2.34, 8.04, 10.31], [3.91, 11.24, 11.83], [1.52, 12.4, 11.84], [2.4, 6.87, 12.69], [0.01, 8.03, 12.7], [1.6, 11.24, 14.23], [4.01, 10.08, 14.24], [0.09, 9.19, 15.09], [2.5, 8.03, 15.1], [4.09, 11.24, 16.63], [1.7, 12.4, 16.64], [2.58, 6.87, 17.49], [0.19, 8.03, 17.5], [1.77, 11.24, 19.02], [4.18, 10.08, 19.03], [0.23, 9.2, 19.9], [2.65, 8.05, 19.84], [4.21, 11.21, 21.39], [1.81, 12.1, 21.75], [2.62, 7.08, 22.28], [0.26, 8.04, 22.25], [1.64, 11.71, 24.5], [1.23, 9.45, 26.06], [1.29, 5.3, 26.19], [2.58, 7.48, 24.85], [2.38, 4.45, 37.94], [1.18, 2.31, 37.94], [2.38, 3.02, 35.84], [1.18, 5.16, 35.84], [2.38, 1.6, 33.75], [1.18, 3.74, 33.75], [2.39, 4.52, 31.68], [1.19, 2.37, 31.68], [2.38, 3.1, 29.62], [1.19, 5.25, 29.6], [2.36, 1.6, 27.51], [1.2, 3.76, 27.52], [2.38, 0.17, 37.94], [1.18, 10.87, 37.94], [2.38, 11.59, 35.84], [1.18, 0.88, 35.84], [2.38, 10.16, 33.75], [1.18, 12.3, 33.75], [2.39, 0.24, 31.69], [1.18, 10.94, 31.67], [2.38, 11.67, 29.62], [1.18, 0.97, 29.61], [2.39, 10.16, 27.45], [1.18, 12.31, 27.57], [2.38, 8.73, 37.94], [1.18, 6.59, 37.94], [2.38, 7.3, 35.84], [1.18, 9.45, 35.84], [2.38, 5.88, 33.75], [1.18, 8.02, 33.75], [2.39, 8.81, 31.68], [1.19, 6.65, 31.69], [2.38, 7.4, 29.66], [1.18, 9.54, 29.58], [2.41, 5.89, 27.58], [1.18, 8.05, 27.59], [4.78, 4.45, 37.94], [3.58, 2.31, 37.94], [4.78, 3.02, 35.84], [3.58, 5.16, 35.84], [4.78, 1.6, 33.75], [3.58, 3.74, 33.75], [4.79, 4.52, 31.69], [3.59, 2.37, 31.68], [4.8, 3.1, 29.62], [3.6, 5.27, 29.61], [4.79, 1.6, 27.48], [3.6, 3.73, 27.64], [4.78, 0.17, 37.94], [3.58, 10.87, 37.94], [4.78, 11.59, 35.84], [3.58, 0.88, 35.84], [4.78, 10.16, 33.75], [3.58, 12.3, 33.75], [4.78, 0.24, 31.69], [3.59, 10.94, 31.68], [4.79, 11.66, 29.61], [3.59, 0.98, 29.6], [4.79, 10.16, 27.34], [3.58, 12.27, 27.63], [4.78, 8.73, 37.94], [3.58, 6.59, 37.94], [4.78, 7.3, 35.84], [3.58, 9.45, 35.84], [4.78, 5.88, 33.75], [3.58, 8.02, 33.75], [4.78, 8.81, 31.68], [3.59, 6.66, 31.69], [4.8, 7.38, 29.64], [3.59, 9.57, 29.57], [4.8, 5.91, 27.43], [3.59, 8.02, 27.69]], "largest_force_eV_per_A": 0.101}, "notes_on_the_results": {"warnings": ["The joined cell has rearranged, moving an atom of O in KO by 4.3 Å, and another search could end elsewhere.", "The crystals have begun to react or mix, and the values include that. These atoms have lost at least half of their shortest bonds to their own crystal, and are bonded to the other: 3 O of KO (from O to Fe).", "Relaxation hadn't settled in the joined cell (0.10 eV/Å)."]}, "run_times": ["structure search with the learned potential PET-MAD and D3 (136 atoms): 402 s on 16 vCPUs (AMD EPYC).", "r²SCAN+rVV10 potentials and edges of a bulk crystal in our DFT code (8 atoms): 4 s on 16 vCPUs (AMD EPYC).", "HSE06 band edges of a bulk crystal in our DFT code (8 atoms): 7 s on 16 vCPUs (AMD EPYC).", "r²SCAN+rVV10 relaxation of a slab in our DFT code, 5 runs (64 to 136 atoms): 88 to 3,871 s each on 16 vCPUs (Intel Xeon).", "r²SCAN+rVV10 single point of a slab in our DFT code (136 atoms): 471 s on 60 vCPUs (AMD EPYC).", "r²SCAN+rVV10 single point of a slab in our DFT code, 2 runs (64 to 72 atoms): 118 to 295 s each on 16 vCPUs (Intel Xeon)."]}